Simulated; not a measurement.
{"formula": "Ni2GeSe4", "space_group": "Pnma", "property": "effective masses", "method": {"name": "r²SCAN without spin–orbit coupling or phonons, as the bare bands' conductivity masses, averaged over each edge's carriers at 300 K", "program": "The DFT code and BoltzTraP2 26.3.1", "known_error": "We have no test on magnets, whose masses depend strongly on the functional."}, "notes": ["A carrier's mass is the harmonic mean over directions.", "The distance to the next band is the least at one k-point, among the states within 0.1 eV of the edge.", "The moments are held in their order, which a real crystal may have lost at 300 K. Another order, even of nearly the same energy, can halve or double a heavy mass.", "Coordinates of k are in the reciprocal axes of the conventional cell.", "The remaining notes are on the crystal's structure and ground state.", "r²SCAN's large moments can open a gap in a chalcogenide or pnictide of Fe, Co or Ni that is really a metal, as FeSe is, though a real gap may also be over twice as wide.", "r²SCAN can choose the wrong magnetic order, or give one to a crystal that really has none."], "caution": "Some of these results are doubtful; see the notes after them.", "structure": {"cell": {"a": 12.704, "b": 7.383, "c": 6.069}, "sites": [["Ni", "4a", 0, 0, 0], ["Ni", "4c", 0.2346, 0.25, 0.4961], ["Ge", "4c", 0.4131, 0.25, 0.0753], ["Se", "4c", 0.0793, 0.25, 0.2463], ["Se", "4c", 0.4098, 0.25, 0.6864], ["Se", "8d", 0.1687, 0.5019, 0.7568]], "relaxed_in": "r²SCAN", "starting_structure": "a guess, made by putting other elements into another crystal's structure, and relaxing or resizing it with learned potentials"}, "values": {"electron_mass_mₑ": 2.5, "electron_masses_by_direction_mₑ": {"along b": 1.4, "along c": 2.9, "along a": 7.7}, "electron_density_of_states_mass_mₑ": 6.1, "effective_density_of_conduction_states_at_300_K_per_cm3": 3.8e+20, "conduction_bottom_at": "near k = (0.4, 0.45, 0.3)", "distance_to_the_next_conduction_band_of_its_spin_eV": 0.0, "hole_mass_mₑ": 1.9, "hole_masses_by_direction_mₑ": {"along a": 1.2, "along c": 2.2, "along b": 3.4}, "hole_density_of_states_mass_mₑ": 2.6, "effective_density_of_valence_states_at_300_K_per_cm3": 1e+20, "valence_top_at": "near k = (0, 0, 0.29)", "distance_to_the_next_valence_band_of_its_spin_eV": 0.02}, "ground_state": {"method": "r²SCAN", "program": "dft", "energy_above_hull_meV_per_atom": 15, "magnetic_order": "antiferromagnetic"}, "notes_on_the_results": {"notes": ["HSE06 puts the conduction bottom near k = (0, 0, 0.33), so the electrons' masses may differ from these.", "The gap of these bands, 0.84 eV, is well under HSE06's, 1.77, but HSE06 can overstate the gaps of such compounds, so either may be the nearer.", "The remaining notes are on the crystal's structure and ground state.", "A non-collinear magnetic order, of which none was calculated, is likely to be lower.", "In its magnetic order, a distortion shifts atoms by up to 0.07 Å, which is averaged out in the structure that is given."]}, "run_times": {"this_property": ["r²SCAN single point with band energies, 9 runs (28 atoms, 90 k-points, spin-polarised): from 2.3 min (bands at 2 k-points) to 8.0 min (bands at 160 k-points) on 16 vCPUs, summing to 51 min.", "BoltzTraP2, band interpolation and Boltzmann transport (28 atoms, 22 bands, 689 irreducible k-points): 25 s on 4 vCPUs (AMD EPYC).", "Together these used 14 vCPU-hours."]}}